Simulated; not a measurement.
{"series": "Substitutional Au at the ⟨100⟩ edge dislocation in bcc elements", "what_changes": "the host", "about": "These values are gathered from the members' own records, and the series may have further members that aren't given here. A pair of members is compared in the methods that have both. The methods disagree on it if two put it in opposite orders, each by more than any stated margin, and it's otherwise too close to tell if one is within that margin. Signs are counted likewise. A percentage is null where the mean size is within the margin. Agreement between methods doesn't show that they're right.", "quantities": [{"quantity": "the binding energy at the best place found, in eV (positive for attraction)", "methods_and_checks": ["Plane-wave PAW DFT, on periodic arrays of dislocations 1 to 4 nm apart. PBEsol relaxed the structures, or RPBE those of Fe, Co and Ni, and the other methods are single points. This kind of calculation narrowly missed its check against measurements. r²SCAN gave 9 of 13 bindings within a factor of 1.5 (median error 18%), while H in Al, N in Fe, O in Ta and Ag in Al were 36 to 70% too weak. Differences between like cases had 13 of 16 signs right, but a median error of 53%, where 50% was allowed. That covers only the hosts Al, Fe, Ni, Cu, Ag, Ta and W."], "members": [{"member": "Mo", "PBEsol": 1.59, "r²SCAN": 1.6, "RPBE": 1.54}, {"member": "Ta", "PBEsol": 0.61, "r²SCAN": 0.71, "RPBE": 0.64}, {"member": "W", "PBEsol": 1.95, "r²SCAN": 2.0, "RPBE": 1.91}], "agreement": {"margin": 0.03, "all methods": {"on_each_member's_sign": {"agree": 3, "disagree": 0}, "on_each_pair's_order": {"agree": 3, "disagree": 0}}, "r²SCAN against PBEsol": {"on_each_member's_sign": {"agree": 3, "disagree": 0}, "on_each_pair's_order": {"agree": 3, "disagree": 0}, "mean_difference": 0.0533, "mean_absolute_difference_as_percent_of_the_mean_size": 3.9, "mean_absolute_difference_in_changes_between_members_as_percent_of_their_mean_size": 6.7}, "RPBE against PBEsol": {"on_each_member's_sign": {"agree": 3, "disagree": 0}, "on_each_pair's_order": {"agree": 3, "disagree": 0}, "mean_difference": -0.02, "mean_absolute_difference_as_percent_of_the_mean_size": 2.9, "mean_absolute_difference_in_changes_between_members_as_percent_of_their_mean_size": 6.0}}}]}